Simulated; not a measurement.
{"material": "amorphous Si₇₄Ta₁₉Al₇ oxynitride with 35% N", "family": "silicate, aluminate and oxynitride glasses", "design": {"Al": 7, "Mg": 0, "Sr": 0, "La": 0, "Y": 0, "Sc": 0, "Ta": 19, "Ti": 0, "nitrogen": 35}, "nominal_atomic_percent": {"Si": 26.88, "Ta": 6.9, "Al": 2.54, "O": 41.39, "N": 22.29}, "method": "One small cell of this glass, which a learned potential quenched from the melt. r²SCAN in the DFT code relaxed the atoms without spin, in a cell whose volume the potential had set, and HSE06 was run on the result. A gap lies between a cell's highest filled and lowest empty levels at Γ, so tail and defect states count. The formation energy is from the elements' crystals and O₂ and N₂ molecules, with no correction. The quench is many orders of magnitude faster than any real melt's, and the glass has no hydrogen or pores, so a deposited film may be denser or lighter. This composition may crystallise, unmix or lose nitrogen when it is really melted.", "check_against_measurements": "None of these values has been checked against measurements.", "atoms_in_the_cell": {"Al": 2, "N": 18, "O": 33, "Si": 21, "Ta": 6}, "shows_crystalline_order": false, "formation_energy_ev_per_atom": -2.16, "r2scan_gap_ev": 2.441, "hse06_gap_ev": 3.417, "relaxation": {"converged": true, "steps": 7, "energy_change_ev": -0.296, "largest_force_left_ev_per_angstrom": 0.035}, "structure_from_the_learned_potential": {"cubic_cell_side_angstrom": 10.257, "positions_angstrom": {"Al": [[5.442, 3.467, 2.532], [4.534, 6.805, 9.506]], "N": [[7.664, 5.839, 5.668], [8.854, 6.502, 10.122], [3.812, 9.307, 6.256], [4.393, 2.795, 4.001], [6.961, 2.653, 3.379], [7.217, 8.975, 9.788], [1.217, 2.371, 7.098], [5.64, 7.918, 4.85], [4.065, 1.741, 6.446], [6.028, 8.1, 2.165], [6.035, 0.525, 4.945], [8.168, 8.13, 4.732], [1.95, 7.749, 7.548], [9.903, 1.805, 9.126], [9.779, 8.916, 8.434], [6.256, 3.325, 6.191], [0.356, 9.83, 6.106], [4.522, 8.45, 8.794]], "O": [[9.166, 0.859, 3.968], [8.823, 3.944, 9.661], [2.353, 10.229, 8.464], [3.245, 6.721, 5.361], [5.946, 0.107, 7.63], [4.931, 2.657, 1.065], [5.039, 3.098, 8.685], [7.143, 1.83, 9.828], [3.71, 5.705, 8.516], [6.121, 6.413, 0.008], [3.569, 4.133, 6.459], [1.635, 1.193, 4.352], [0.87, 7.103, 1.269], [8.948, 2.103, 1.507], [3.991, 7.027, 1.024], [7.058, 5.146, 8.164], [0.264, 4.734, 1.753], [5.011, 10.068, 0.908], [9.966, 5.938, 3.96], [5.476, 5.259, 2.49], [1.711, 4.072, 4.117], [2.06, 9.34, 1.235], [6.828, 7.886, 7.358], [9.547, 9.032, 0.867], [10.038, 7.085, 6.261], [9.529, 3.364, 3.733], [1.063, 4.978, 6.928], [8.915, 3.786, 6.965], [0.49, 9.163, 3.29], [7.358, 10.164, 2.204], [6.715, 4.192, 0.338], [3.507, 8.708, 3.557], [0.856, 5.001, 9.506]], "Si": [[0.344, 0.125, 4.444], [5.586, 6.542, 1.595], [6.14, 8.951, 8.412], [6.888, 7.358, 5.816], [5.884, 2.874, 10.063], [6.537, 9.377, 1.043], [0.609, 8.665, 1.724], [4.77, 3.147, 7.086], [0.347, 8.341, 7.076], [8.671, 2.339, 10.185], [0.304, 4.528, 3.372], [8.892, 8.318, 9.765], [7.62, 5.27, 9.708], [8.581, 2.207, 3.115], [9.075, 6.667, 5.059], [3.164, 8.94, 7.828], [4.968, 0.328, 6.317], [5.966, 2.312, 4.709], [7.463, 4.476, 6.705], [0.145, 5.808, 0.504], [3.988, 8.132, 5.043]], "Ta": [[6.864, 9.275, 3.879], [0.665, 0.688, 7.879], [3.801, 8.871, 1.727], [2.62, 5.925, 7.005], [2.755, 2.646, 5.017], [0.169, 3.678, 8.116]]}}, "structure_relaxed_by_dft": {"cubic_cell_side_angstrom": 10.257, "positions_angstrom": {"Al": [[5.472, 3.445, 2.533], [4.487, 6.778, 9.504]], "N": [[7.675, 5.852, 5.684], [8.82, 6.49, 10.169], [3.832, 9.272, 6.264], [4.435, 2.78, 4.002], [6.996, 2.642, 3.38], [7.182, 8.972, 9.813], [1.23, 2.395, 7.019], [5.64, 7.894, 4.844], [4.056, 1.729, 6.455], [6.007, 8.072, 2.154], [6.026, 0.495, 4.95], [8.163, 8.143, 4.781], [1.949, 7.752, 7.565], [9.943, 1.823, 9.11], [9.743, 8.845, 8.457], [6.27, 3.307, 6.19], [0.385, 9.854, 6.129], [4.476, 8.463, 8.857]], "O": [[9.239, 0.89, 3.953], [8.843, 3.937, 9.628], [2.377, 0.022, 8.42], [3.221, 6.732, 5.319], [5.919, 0.105, 7.651], [4.96, 2.647, 1.06], [5.06, 3.135, 8.688], [7.164, 1.853, 9.815], [3.7, 5.704, 8.47], [6.061, 6.396, 0.009], [3.595, 4.135, 6.441], [1.688, 1.206, 4.361], [0.852, 7.107, 1.269], [8.969, 2.135, 1.493], [3.944, 6.98, 1.037], [7.056, 5.138, 8.162], [0.248, 4.73, 1.748], [4.981, 10.067, 0.969], [9.968, 5.956, 3.946], [5.48, 5.239, 2.505], [1.733, 4.081, 4.067], [2.035, 9.322, 1.202], [6.735, 7.857, 7.383], [9.505, 9.029, 0.897], [10.079, 7.094, 6.242], [9.53, 3.393, 3.744], [1.067, 4.975, 6.925], [8.926, 3.805, 6.944], [0.527, 9.172, 3.292], [7.319, 10.146, 2.241], [6.747, 4.201, 0.36], [3.531, 8.719, 3.519], [0.842, 5.038, 9.502]], "Si": [[0.397, 0.147, 4.459], [5.561, 6.517, 1.604], [6.097, 8.957, 8.441], [6.89, 7.37, 5.844], [5.905, 2.896, 10.061], [6.511, 9.365, 1.073], [0.584, 8.661, 1.727], [4.776, 3.123, 7.087], [0.332, 8.355, 7.106], [8.701, 2.335, 10.166], [0.313, 4.541, 3.366], [8.868, 8.307, 9.777], [7.633, 5.254, 9.702], [8.62, 2.215, 3.106], [9.084, 6.675, 5.067], [3.144, 8.951, 7.835], [4.961, 0.319, 6.323], [6.001, 2.281, 4.703], [7.457, 4.47, 6.703], [0.128, 5.806, 0.512], [3.981, 8.124, 5.02]], "Ta": [[6.846, 9.216, 3.891], [0.728, 0.778, 7.815], [3.767, 8.832, 1.678], [2.596, 5.94, 6.978], [2.787, 2.692, 5.011], [0.136, 3.697, 8.134]]}}, "run_times": ["a learned potential's quench at 7 K/ps in LAMMPS, 4 melts to a run, 4 runs (397 to 402 atoms): 4,023 to 4,203 s each on 4 vCPUs (AMD EPYC).", "a learned potential's quench of 6 small cells in LAMMPS (80 atoms): 396 s on 4 vCPUs (AMD EPYC).", "r²SCAN relaxation, 6 runs (77 to 80 atoms): 32 to 73 s each on 16 vCPUs (Intel Xeon).", "r²SCAN single point, 6 runs (77 to 80 atoms): 6 to 13 s each on 16 vCPUs (AMD EPYC, Intel Xeon).", "HSE06 single point, 6 runs (77 to 80 atoms): 14 to 45 s each on 16 vCPUs (AMD EPYC, Intel Xeon)."]}